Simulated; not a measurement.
{"property": "ideal tensile strength", "host": "TiO2", "host_structure": "rutile-type", "load": "tension along [0 0 1]", "series": ["Ideal strengths of rutile-type TiO2", "The ideal strength of rutile-type crystals in tension along [0 0 1]"], "definition": "The crystal is stretched along [0 0 1], which is z, with its atoms and the other five stresses relaxed. The x axis is along [1 0 0]. The ideal strength is the first peak of the true stress against the engineering strain, along a path that keeps the cell's periodicity and the symmetry that the load leaves. It is an upper bound for a crystal with no defects, and real ones usually fail far below it.", "method": "r²SCAN, PBEsol and RPBE each relaxed the crystal and followed its own path, in VASP 6.6.1 (a patched build), in a cell of 6 atoms with 432 k-points and Gaussian smearing of 0.07 eV. All values are from plane waves to 600 eV and the PAW datasets Ti_sv_GW and O_GW_new. Stresses were corrected for the basis's Pulay stress. An optimiser of ours relaxed whatever the load's symmetry leaves free, until what was left should change the stress by about 1% or 0.02 GPa, though a point, even the peak, can be some 6% high where the crystal is about to give way. The highest point was then nudged, within that symmetry, and relaxed again more tightly. A fall of under 2% or 0.03 GPa isn't counted as a peak. The peak is the highest calculated point, so its strain can be off by half a step, and its stress can be about 2% low. HSE06 is a single point at r²SCAN's peak, on 54 k-points. Its stress is the slope of its energy along that path, with r²SCAN's change to the finer mesh added, so it only estimates its own peak. The runs had no spin. r²SCAN's path was tested near its highest stress, and further back if it was unstable there. The test took the phonons by finite displacements (Phonopy), at the 4 wavevectors of a supercell of 24 atoms with 32 k-points, and long waves in every direction from the elastic constants under that stress. It misses instabilities at other wavevectors, and any that has healed by that strain. Wavevectors are in the conventional cell's reciprocal vectors. A long wave's stiffness isn't given where a phonon at Γ is imaginary. Gaps are those on the k-mesh. There is no spin–orbit coupling, zero-point motion or temperature.", "known_errors": "On the cases calculated so far, the main method missed its check against published measurements, most of them taken from abstracts or at second hand: the limit in tension should be at least the strength of the best whiskers, nanowires and sheets, and was 2.4 times that at the median of 31 axes. But it was over 10% below in 5, mostly fcc metals along [1 1 0], whose measurements are themselves doubtful. Over all, the order was right in 84% of the pairs whose measurements differ by over 30%. In a sample of cases, a finer k-mesh with less smearing moved most peaks by under 1%, but several metals' by up to 7%. Where a curve pauses, the mesh can also decide whether that pause counts as the first peak, and so change the value severalfold. Single points in a second code, our DFT code, on the same structures gave most peak stresses within 2%, and all over 1 GPa within 6%. Where PBEsol's peak was estimated in the same way as HSE06's, as a test, it missed that functional's own by 1% at the median, but by over 10% in a few cases.", "peak_stress_GPa": {"r2SCAN": 52.2, "PBEsol": 50.8, "RPBE": 41.8, "HSE06": 52.7}, "agreement": "The methods span 10.9 GPa, or 22% of their mean size.", "strain_at_the_peak_percent": {"r2SCAN": 35.0, "PBEsol": 37.5, "RPBE": 35.0}, "how_the_path_ends": {"r2SCAN, PBEsol and RPBE": "The stress passes through a smooth peak."}, "earlier_instability": "In r²SCAN the path becomes unstable at about 0.83% strain and 3.24 GPa, which is 6% of its highest stress, by a soft phonon at Γ. Beyond that the crystal would leave this path. It may fail there, or turn into a less symmetric form that carries more, which wasn't followed.", "peak_stress_over_modulus_under_this_load_r2SCAN": 0.129, "unstrained_crystal": {"space_group": "P4_2/mnm (136)", "conventional_cell_to_which_the_indices_refer": {"r2SCAN": {"a_ang": 4.597, "c_ang": 2.953}, "PBEsol": {"a_ang": 4.592, "c_ang": 2.939}, "RPBE": {"a_ang": 4.687, "c_ang": 2.979}}, "modulus_under_this_load_from_the_elastic_constants_r2SCAN_GPa": 406, "the_same_from_a_parabola_through_the_path's_first_three_points_r2SCAN_GPa": 404, "structure_r2SCAN": {"cell_ang": [[4.597, 0.0, 0.0], [0.0, 4.597, 0.0], [0.0, 0.0, 2.953]], "atoms_ang": ["Ti 0.000 0.000 0.000", "Ti 2.298 2.298 1.476", "O 1.401 1.401 0.000", "O 3.196 3.196 0.000", "O 0.898 3.699 1.476", "O 3.699 0.898 1.476"]}}, "path_r2SCAN": {"columns": ["strain_percent", "stress_GPa", "energy_meV_per_atom", "volume_change_percent", "strain_along_x_percent", "strain_along_y_percent", "the_Ti–O_bond_that_stretches_most_ang", "gap_eV"], "rows": ["0.0 | 0.0 | 0.0 | 0.0 | 0.0 | 0.0 | 1.947 | 2.21", "1.0 | 3.92 | 1.3 | 0.3 | -0.3 | -0.3 | 1.955 | 2.19", "2.5 | 9.31 | 7.7 | 0.8 | -0.9 | -0.9 | 1.967 | 2.16", "5.0 | 17.2 | 29.0 | 1.5 | -1.7 | -1.7 | 1.989 | 2.13", "7.5 | 23.9 | 61.2 | 2.3 | -2.5 | -2.5 | 2.012 | 2.13", "10.0 | 29.4 | 102.1 | 3.0 | -3.2 | -3.2 | 2.036 | 2.17", "12.5 | 34.2 | 150.3 | 3.9 | -3.9 | -3.9 | 2.061 | 2.25", "15.0 | 38.1 | 204.3 | 4.7 | -4.6 | -4.6 | 2.087 | 2.21", "17.5 | 41.7 | 263.1 | 5.8 | -5.1 | -5.1 | 2.113 | 2.12", "20.0 | 44.6 | 325.8 | 6.9 | -5.6 | -5.6 | 2.14 | 2.03", "22.5 | 47.0 | 391.7 | 8.1 | -6.1 | -6.1 | 2.168 | 1.92", "25.0 | 48.8 | 460.0 | 9.3 | -6.5 | -6.5 | 2.197 | 1.82", "27.5 | 50.3 | 530.1 | 10.6 | -6.9 | -6.9 | 2.226 | 1.73", "30.0 | 51.3 | 601.6 | 12.0 | -7.2 | -7.2 | 2.256 | 1.64", "32.5 | 52.0 | 673.7 | 13.5 | -7.4 | -7.4 | 2.287 | 1.56", "35.0 | 52.2 | 746.0 | 15.1 | -7.7 | -7.7 | 2.318 | 1.49", "37.5 | 52.2 | 818.1 | 16.7 | -7.9 | -7.9 | 2.35 | 1.42", "40.0 | 51.8 | 889.6 | 18.4 | -8.0 | -8.0 | 2.382 | 1.35", "42.5 | 51.2 | 960.3 | 20.2 | -8.2 | -8.2 | 2.415 | 1.29", "45.0 | 50.4 | 1029.7 | 22.0 | -8.3 | -8.3 | 2.447 | 1.23"]}, "tests_of_stability_r2SCAN": {"columns": ["strain_percent", "lowest_phonon"], "rows": ["1.0 | 0.96i THz at Γ", "2.5 | 3.07i THz at Γ", "5.0 | 5.05i THz at Γ", "10.0 | 7.91i THz at Γ", "17.5 | 11.16i THz at Γ", "27.5 | 14.37i THz at Γ"]}, "path_PBEsol_strain_percent_and_stress_GPa": "0.0 0.01; 1.0 3.78; 2.5 8.95; 5.0 16.5; 7.5 22.8; 10.0 28.2; 12.5 32.7; 15.0 36.6; 17.5 39.9; 20.0 42.7; 22.5 45.0; 25.0 47.0; 27.5 48.6; 30.0 49.7; 32.5 50.4; 35.0 50.8; 37.5 50.8; 40.0 50.6; 42.5 50.0; 45.0 49.3", "path_RPBE_strain_percent_and_stress_GPa": "0.0 0.0; 1.0 3.42; 2.5 8.1; 5.0 14.8; 7.5 20.3; 10.0 24.7; 12.5 28.5; 15.0 31.6; 17.5 34.2; 20.0 36.6; 22.5 38.4; 25.0 39.7; 27.5 40.8; 30.0 41.4; 32.5 41.8; 35.0 41.8; 37.5 41.6; 40.0 41.2; 42.5 40.6", "at_the_highest_stress_r2SCAN": {"space_group": "P4_2/mnm (136)", "stresses_xx_yy_zz_yz_xz_xy_GPa_tension_positive": [0.06, 0.06, 52.2, 0.0, 0.0, 0.0], "bonds_in_the_cell_with_their_lengths_unstrained_and_here_ang": ["8 Ti–O: 1.95 to 2.32", "4 Ti–O: 1.98 to 1.82"], "structure": {"cell_ang": [[4.244, 0.0, 0.0], [0.0, 4.244, 0.0], [0.0, 0.0, 3.986]], "atoms_ang": ["Ti 0.000 0.000 0.000", "Ti 2.122 2.122 1.993", "O 1.285 1.285 0.000", "O 2.959 2.959 0.000", "O 0.837 3.407 1.993", "O 3.407 0.837 1.993"]}}, "gaps_there_on_HSE06's_mesh_eV": {"HSE06": 2.79, "r2SCAN": 1.56}, "run_times": ["r²SCAN relaxation of the crystal, in VASP (6 atoms): 274 s on 16 vCPUs (AMD EPYC).", "r²SCAN relaxations along the path, in VASP (6 atoms): 799 s on 16 vCPUs (AMD EPYC).", "HSE06 single point at the peak, in VASP (6 atoms): 606 s on 32 vCPUs (AMD EPYC).", "r²SCAN single point at the peak, in VASP (6 atoms): 29 s on 16 vCPUs (AMD EPYC).", "r²SCAN phonons and stiffness of the unstrained crystal, in VASP (24 atoms): 652 s on 32 vCPUs (AMD EPYC).", "r²SCAN phonons and stiffness of the strained crystal, in VASP, 6 runs (24 atoms): 616 to 855 s each on 32 vCPUs (AMD EPYC, Intel Xeon).", "PBEsol relaxation of the crystal, in VASP (6 atoms): 53 s on 16 vCPUs (AMD EPYC).", "PBEsol relaxations along the path, in VASP (6 atoms): 332 s on 16 vCPUs (AMD EPYC).", "RPBE relaxation of the crystal, in VASP (6 atoms): 63 s on 16 vCPUs (AMD EPYC).", "RPBE relaxations along the path, in VASP (6 atoms): 384 s on 16 vCPUs (AMD EPYC)."]}